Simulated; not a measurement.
{"property": "wetting of a surface by a metal: the energies of its first pseudomorphic layers", "metal": "Ti", "substrate": "Ir(111)", "series": ["Whole layers on Ir(111), by the metal", "Whole layers of Ti, by the substrate"], "slab": "The slab was cut from the bulk crystal, and its lowest 2 atoms are held. Its cell has 8 atoms.", "method": "Plane-wave PAW DFT, with a dipole correction, a 18×18 k-mesh and 0.15 eV of Gaussian smearing, from which the energies are extrapolated to none. r²SCAN+rVV10 (cutoff 570 eV) chose the structures. PBEsol (420 eV), rev-vdW-DF2 (420 eV) and RPBE (420 eV) relaxed those again wherever they give a value, with no wider search. Each of these has its own lattice constant. In the DFT code each final energy had a search for lower electronic states with collinear spins, which doesn't try every magnetic order. There is no spin–orbit, zero-point or thermal term, and no vibrations were calculated. The free atom is in each method's lowest state, which needn't be the real atom's.", "search": "Each layer has one atom in the face's smallest cell. It was relaxed from each deep hollow of the best stack so far. Each method then relaxed the best again from a shifted start with no symmetry, while the other places may be saddles. The buried layer began as the first, with its atom and the substrate's top one swapped. The face's smallest cell allows nothing with a longer period, such as a slightly denser or looser layer, a dislocation, a ripple, or an alloy or antiferromagnetic order within a layer, any of which could lie lower. The clean face is unreconstructed too, which favours wetting where the real one reconstructs.", "definitions": "A layer's energy is the best stack's with it less the best without it, for each atom, over the unstrained bulk metal. If the first is negative, a whole layer is lower than large islands on this bare surface, so the metal wets it in equilibrium. If it's positive, this pseudomorphic layer alone doesn't wet.", "known_errors": "This method missed our own mark against measurements. In r²SCAN+rVV10 the first layer's sign gave the observed growth in 29 of 35 pairs, and wrongly said 'wets' in 1 and 'does not wet' in 5, while guessing that metals alone are wetted gets 29. Most of the latter misses are cobalt's. Real growth needn't be in equilibrium, and no nitride or carbide was among those pairs. On twelve of their own faces, metals' layers, which should be zero, were within 0.04 eV of it (about 1% of their cohesive energies). The smallest cell can hold a layer that isn't stable. Growing a stack layer by layer can miss a lower one. ", "layers'_energies_over_the_bulk_metal_eV": {"layer 1": {"r²SCAN+rVV10": -0.64, "PBEsol": -0.58, "rev-vdW-DF2": -0.59, "RPBE": -0.46}, "layer 2": {"r²SCAN+rVV10": 0.05, "PBEsol": 0.01, "rev-vdW-DF2": -0.02, "RPBE": 0.06}, "layer 3": {"r²SCAN+rVV10": 0.21, "PBEsol": 0.17, "rev-vdW-DF2": 0.17, "RPBE": 0.19}}, "agreement_on_the_sign": {"layer 1": "all 4 methods agree", "layer 2": "too close to tell, as a value is within 0.04 eV of zero", "layer 3": "all 4 methods agree"}, "first_layer's_change_of_the_surface_energy_J_per_m2": {"r²SCAN+rVV10": -1.6, "PBEsol": -1.47, "rev-vdW-DF2": -1.46, "RPBE": -1.13}, "first_layer's_binding_against_free_atoms_eV": {"r²SCAN+rVV10": 5.51, "PBEsol": 6.41, "rev-vdW-DF2": 5.97, "RPBE": 5.27}, "first_layer_buried_under_the_substrate's_top_layer_over_lying_on_it_eV": {"r²SCAN+rVV10": -1.03, "PBEsol": -0.94, "rev-vdW-DF2": -0.98, "RPBE": -1.02}, "free_atom's_unpaired_electrons": {"r²SCAN+rVV10": 4.0, "PBEsol": 4.0, "rev-vdW-DF2": 3.5, "RPBE": 3.7}, "bulk_metal_cohesive_energy_eV": {"r²SCAN+rVV10": 4.88, "PBEsol": 5.82, "rev-vdW-DF2": 5.38, "RPBE": 4.81}, "in_r²SCAN+rVV10": {"surface_cell_ang": [[2.711, 0.0], [1.356, 2.348]], "bulk_metal": "hcp, with a = 2.928 Å and c = 4.625 Å", "principal_strains_of_the_layers_percent": {"against its own hcp (0001)": [-7.4, -7.4]}, "clean_slab": {"work_function_eV": 5.63}, "with 1 layer": {"neighbours_beneath_from_the_first_layer_up": ["3 Ir at 2.69 Å, and straight above Ir at a depth of 4.44 Å"], "top_layer's_other_places_over_this_one_eV": {"3 Ir at 2.70 Å, and straight above Ir at a depth of 6.68 Å": 0.04}, "bader_charges_from_the_first_layer_up_e": [0.55], "Hirshfeld_moments_from_the_first_layer_up_muB": [1.28], "top_layer's_d_band_centre_within_-10_to_8_eV_of_the_Fermi_level_eV": 1.33, "work_function_eV": 4.43, "atoms_ang": ["Ir 1.356 0.783 2.000", "Ir 2.711 1.565 4.214", "Ir 0.000 0.000 6.408", "Ir 1.356 0.783 8.629", "Ir 2.712 1.566 10.846", "Ir 0.002 0.001 13.056", "Ir 1.357 0.784 15.261", "Ir 2.713 1.566 17.517", "Ti 5.424 3.132 19.701"]}, "with 2 layers": {"neighbours_beneath_from_the_first_layer_up": ["3 Ir at 2.69 Å, and straight above Ir at a depth of 4.45 Å", "3 Ti at 2.78 Å, and straight above Ir at a depth of 8.95 Å"], "top_layer's_other_places_over_this_one_eV": {"3 Ti at 2.78 Å, and straight above Ir at a depth of 4.50 Å": 0.01}, "Hirshfeld_moments_from_the_first_layer_up_muB": [0.13, -1.05], "top_layer's_d_band_centre_within_-10_to_8_eV_of_the_Fermi_level_eV": 1.38, "work_function_eV": 4.39, "atoms_ang": ["Ir 1.356 0.783 2.000", "Ir 2.711 1.565 4.214", "Ir 0.001 0.000 6.408", "Ir 1.358 0.783 8.629", "Ir 2.714 1.565 10.844", "Ir 0.004 0.000 13.055", "Ir 1.360 0.782 15.261", "Ir 2.715 1.565 17.517", "Ti 5.427 3.131 19.707", "Ti 8.138 4.696 22.004"]}, "with 3 layers": {"neighbours_beneath_from_the_first_layer_up": ["3 Ir at 2.70 Å, and straight above Ir at a depth of 4.45 Å", "3 Ti at 2.87 Å, and straight above Ir at a depth of 9.07 Å", "3 Ti at 2.91 Å, and straight above Ti at a depth of 4.86 Å"], "top_layer's_other_places_over_this_one_eV": {"3 Ti at 2.91 Å, and straight above Ir at a depth of 7.03 Å": 0.01}, "Hirshfeld_moments_from_the_first_layer_up_muB": [0.01, 0.01, -0.97], "top_layer's_d_band_centre_within_-10_to_8_eV_of_the_Fermi_level_eV": 1.35, "work_function_eV": 4.45, "atoms_ang": ["Ir 1.356 0.783 2.000", "Ir 2.711 1.565 4.214", "Ir 0.000 0.000 6.408", "Ir 1.355 0.782 8.630", "Ir 2.710 1.565 10.845", "Ir -0.001 0.000 13.056", "Ir 1.355 0.782 15.262", "Ir 2.710 1.565 17.513", "Ti 5.420 3.130 19.714", "Ti 8.132 4.696 22.123", "Ti 9.486 5.478 24.576"]}, "with the buried layer": {"top_atoms_ang": ["Ir 0.004 0.001 13.040", "Ir 1.360 0.784 15.322", "Ti 2.713 1.565 17.517", "Ir 5.425 3.131 19.587"]}}, "run_times": ["r²SCAN+rVV10 relaxation of a bulk metal in the DFT code, 2 runs (1 to 2 atoms): 12 to 18 s each on 8 vCPUs (AMD EPYC).", "r²SCAN+rVV10 relaxation of a clean slab (8 atoms): 131 s on 16 vCPUs (AMD EPYC).", "r²SCAN+rVV10 relaxation of whole layers, with the search for lower states, in the DFT code, 8 runs (9 to 11 atoms): 377 to 922 s each on 8 vCPUs (AMD EPYC).", "r²SCAN+rVV10 relaxation of whole layers from a shifted start, with no symmetry, in the DFT code, 4 runs (9 to 11 atoms): 137 to 423 s each on 8 vCPUs (AMD EPYC).", "PBEsol relaxation of a bulk metal in the DFT code, 2 runs (1 to 2 atoms): 8 to 9 s each on 8 vCPUs (AMD EPYC).", "PBEsol relaxation of a clean slab (8 atoms): 6 s on 16 vCPUs (AMD EPYC).", "PBEsol relaxation of whole layers, with the search for lower states, in the DFT code, 4 runs (9 to 11 atoms): 181 to 354 s each on 8 vCPUs (AMD EPYC, Intel Xeon).", "PBEsol relaxation of whole layers from a shifted start, with no symmetry, in the DFT code, 4 runs (9 to 11 atoms): 52 to 321 s each on 8 vCPUs (AMD EPYC).", "rev-vdW-DF2 relaxation of a bulk metal in the DFT code, 2 runs (1 to 2 atoms): 7 to 9 s each on 8 vCPUs (AMD EPYC).", "rev-vdW-DF2 relaxation of a clean slab (8 atoms): 7 s on 16 vCPUs (AMD EPYC).", "rev-vdW-DF2 relaxation of whole layers, with the search for lower states, in the DFT code, 4 runs (9 to 11 atoms): 132 to 344 s each on 8 vCPUs (AMD EPYC).", "rev-vdW-DF2 relaxation of whole layers from a shifted start, with no symmetry, in the DFT code, 4 runs (9 to 11 atoms): 58 to 175 s each on 8 vCPUs (AMD EPYC).", "RPBE relaxation of a bulk metal in the DFT code, 2 runs (1 to 2 atoms): 9 s each on 8 vCPUs (AMD EPYC).", "RPBE relaxation of a clean slab (8 atoms): 6 s on 16 vCPUs (AMD EPYC).", "RPBE relaxation of whole layers, with the search for lower states, in the DFT code, 4 runs (9 to 11 atoms): 150 to 269 s each on 8 vCPUs (AMD EPYC).", "RPBE relaxation of whole layers from a shifted start, with no symmetry, in the DFT code, 4 runs (9 to 11 atoms): 92 to 253 s each on 8 vCPUs (AMD EPYC).", "r²SCAN+rVV10 single point of a clean slab, with the search for lower states, in the DFT code (8 atoms): 125 s on 16 vCPUs (AMD EPYC).", "r²SCAN+rVV10 states of a free atom in the DFT code (1 atoms): 54 s on 8 vCPUs (AMD EPYC).", "PBEsol single point of a clean slab, with the search for lower states, in the DFT code (8 atoms): 41 s on 16 vCPUs (AMD EPYC).", "PBEsol states of a free atom in the DFT code (1 atoms): 24 s on 8 vCPUs (AMD EPYC).", "rev-vdW-DF2 single point of a clean slab, with the search for lower states, in the DFT code (8 atoms): 41 s on 16 vCPUs (AMD EPYC).", "rev-vdW-DF2 states of a free atom in the DFT code (1 atoms): 72 s on 8 vCPUs (AMD EPYC).", "RPBE single point of a clean slab, with the search for lower states, in the DFT code (8 atoms): 38 s on 16 vCPUs (AMD EPYC).", "RPBE states of a free atom in the DFT code (1 atoms): 65 s on 8 vCPUs (AMD EPYC)."]}